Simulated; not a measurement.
{"material": "R-3m KPrO₂(0001) on Fm-3m Rb₂SnCl₆(111)", "family": "junctions of semiconductors and insulators", "design": {"substrate": "Rb2SnCl6", "film": "KPrO2", "fit": 1}, "method": "One abrupt interface between two stoichiometric slabs in vacuum, at 0 K, with the film strained to the substrate. Indices are on the axes of each space group's standard setting. Each crystal was relaxed beforehand in r²SCAN+rVV10 in VASP. The learned potential PET-MAD ranked its faces and endings, and with D3 chose the arrangement, and but for magnetic metals and some other magnets set the film's thinning and inner displacements and each slab's far face, which DFT holds as they are. r²SCAN+rVV10 in our DFT code (PAW, 480 eV, dipole correction) relaxed up to 6 Å on each side of the interface, and the same atoms of each slab alone, for up to three pairs of endings. The values are those of the pair with the highest work of separation less the cost of its two cuts, which is the potential's less what the bare slabs gain in DFT. Band edges are those of the unstrained bulk crystals in HSE06, plus any spin–orbit shift from r²SCAN in VASP, lined up by the atoms' potentials in each slab's middle, and followed to the interface along any field there.", "check_against_measurements": {"summary": "The valence offsets were compared with published measurements on 103 pairs, whatever face was measured, and the conduction offsets on 40, many of them derived from measured gaps. They were 0.91 and 0.93 eV off (root mean square). Half of the valence offsets were within 0.38 eV, but 19 missed by over 1 eV, and the worst by 3.9 eV. Sorted afterwards, those with a face that is said to be made neutral by a partly filled plane, or with a warning of a field, did no better than predicting no change, and those with a gap of over 6 eV were about 1.2 eV off. The work and the dipole are unchecked. About a fifth of the library was added after this comparison: most of its magnets, ordered alloys and semimetals, every crystal of over 24 atoms, and those with Pr, Nd or a noble gas.", "properties": {"valence offset": {"bar": "missed, with a mean error in a change of 0.92 eV, against a bar of 0.35 and 1.76 for predicting no change", "least_change_taken_as_resolved": "0.95 eV"}, "conduction offset": {"bar": "missed, with a mean error in a change of 0.70 eV, against a bar of 0.35 and 1.42 for predicting no change", "least_change_taken_as_resolved": "0.95 eV"}}}, "known_limit": "Our DFT code often warns that a k-mesh, which is shifted off Γ, lacks the crystal's symmetry. For 107 bulk crystals with that warning, the HSE06 gaps were within 0.1 eV of VASP's. Its effect on the slabs is untested.", "warnings": ["The 4f electrons of Pr are held in the core, as for a trivalent atom, by pslibrary's PAW files with an added f projector that was set by agreement with VASP.", "In real KPrO₂, 4f levels can lie inside this gap, which may then be narrower by over 1 eV, with a higher valence edge, and neither code has them.", "Nothing tests how far the two crystals would react in time, or whether this interface could be grown. Other faces, endings or oxygen contents can give very different values."], "caution": "Some of these results are doubtful; see the notes after them.", "substrate": {"formula": "Rb2SnCl6", "space_group": "Fm-3m", "lattice_lengths_A": [10.023, 10.023, 10.023], "face": "(111)", "cells_in_the_ending": 1, "outer_planes_before_relaxing": "RbCl₃, Sn at 1.4 Å, RbCl₃ at 2.9 Å", "on_the_relaxed_bare_face": "each element's outermost atom lies at a depth of 0.0 Å for Cl, 0.2 Å for Rb and 1.4 Å for Sn", "hse06_gap_eV": 3.78, "r2scan_rvv10_gap_without_spin_orbit_coupling_eV": 2.93, "spin_orbit_coupling_included": true, "bare_ionisation_energy_eV": 7.71, "bare_electron_affinity_eV": 3.94}, "film": {"formula": "KPrO2", "space_group": "R-3m", "lattice_lengths_A": [3.647, 3.647, 18.618], "face": "(0001)", "cells_in_the_ending": 2, "outer_planes_before_relaxing": "K, O₂ at 1.9 Å", "on_the_relaxed_bare_face": "each element's outermost atom lies at a depth of 0.0 Å for K, 1.5 Å for O and 2.7 Å for Pr", "note": "The lattice lengths are the unstrained crystal's, and the bare levels the strained film's.", "hse06_gap_eV": 5.02, "r2scan_rvv10_gap_without_spin_orbit_coupling_eV": 4.01, "spin_orbit_coupling_included": true, "bare_ionisation_energy_eV": 2.37, "bare_electron_affinity_eV": -2.65}, "fit": "4 cells of KPrO₂(0001) on 1 of Rb₂SnCl₆(111), with [2-1-10] along [10-1], in 43.5 Å² and 84 atoms; the film is strained by −2.8% and −2.8% in the plane and +2.1% along its normal", "values": {"valence_offset_eV": 2.83, "conduction_offset_eV": 4.08, "work_of_separation_J_per_m2": 0.36, "shortest_distance_across_A": 3.19, "interface_dipole_eV": -2.51, "alignment": "staggered (type II), with the lower conduction edge in Rb₂SnCl₆ and the higher valence edge in KPrO₂"}, "standard_errors": {"valence_offset_eV": 0.2, "conduction_offset_eV": 0.2, "interface_dipole_eV": 0.2}, "definitions": {"valence_offset_eV": "The film's valence edge less the substrate's.", "conduction_offset_eV": "The film's conduction edge less the substrate's.", "work_of_separation_J_per_m2": "The energy to part the interface into two relaxed slabs, with the film still strained.", "shortest_distance_across_A": "The shortest distance between an atom of the substrate and one of the film.", "interface_dipole_eV": "How far joining raises the film's levels against the substrate's, from where a common vacuum level puts them.", "standard_errors": "Rough allowances for tied endings, a field in a slab, charge in r²SCAN's bands or a semimetal's gap on the k-mesh. They aren't statistical, and leave out the method's own error."}, "search": ["the learned potential PET-MAD, with D3's dispersion, relaxed 32 placings, and has a work of separation of 0.72 J/m² for this one", "Rb₂SnCl₆ ends, before relaxing and in one cell of its face, in RbCl₃, Sn at 1.4 Å, RbCl₃ at 2.9 Å", "KPrO₂(0001) is made neutral by a partly filled outer plane, and ends, before relaxing and in 2 cells of its face, in K, O₂ at 1.9 Å", "the potential has no spin, and was given La in place of Pr"], "other_endings": [], "bonding": "shortest distance across 3.19 Å (K–Cl, the film's atom first); contacts within 1.17 times their covalent radii and 0.7 Å of both atoms' shortest: K–Cl 11.5 per nm² at 3.19–3.48 Å", "structure": {"cell_A": [[7.087, 0.0, 0.0], [-3.544, 6.138, 0.0], [0.0, 0.0, 56.0]], "symbols": "Rb Cl Cl Cl Sn Cl Cl Cl Rb Rb Cl Cl Cl Sn Cl Cl Cl Rb Rb Cl Cl Cl Sn Cl Cl Cl Rb Rb Cl Cl Cl Sn Cl Cl Cl Rb K O O Pr Pr O O K K O O Pr Pr O O K K O O Pr Pr O O K K O O Pr Pr O O K K O O Pr Pr O O K K O O Pr Pr O O K", "substrate_atoms": 36, "positions_from_the_learned_potential_A": [[-0.0, 4.09, 7.5], [5.34, 1.0, 7.34], [3.54, 4.13, 7.33], [1.74, 1.01, 7.33], [-3.54, 6.14, 8.71], [-1.83, 5.15, 10.16], [-0.0, 1.98, 10.16], [1.83, 5.14, 10.16], [3.54, 2.05, 10.23], [0.0, 0.0, 13.1], [1.82, 3.04, 13.14], [3.54, 0.05, 13.14], [5.27, 3.04, 13.14], [3.54, 2.05, 14.55], [5.27, 1.05, 15.96], [3.54, 4.04, 15.96], [1.82, 1.05, 15.96], [0.0, 4.09, 16.0], [3.54, 2.05, 18.89], [-1.73, 5.09, 18.93], [0.0, 2.1, 18.93], [1.73, 5.09, 18.93], [0.0, 4.09, 20.34], [1.73, 3.09, 21.75], [0.0, 6.09, 21.75], [-1.73, 3.09, 21.75], [0.0, 0.0, 21.78], [0.03, 4.08, 24.54], [5.4, 0.97, 24.65], [3.62, 4.07, 24.87], [1.83, 0.97, 24.86], [7.08, 0.01, 26.17], [-2.03, 5.26, 27.98], [-0.19, 2.17, 27.54], [1.57, 5.22, 27.53], [3.47, 2.08, 27.5], [6.54, 0.32, 48.67], [-2.56, 5.57, 46.86], [-0.62, 2.4, 47.07], [4.58, 1.44, 45.89], [1.04, 1.44, 45.59], [6.31, 0.45, 44.39], [2.87, 0.38, 44.5], [-0.74, 2.47, 42.57], [-2.51, 5.54, 42.57], [1.04, 1.44, 40.67], [4.58, 1.44, 40.67], [2.81, 0.42, 39.4], [6.35, 0.42, 39.4], [-0.74, 2.47, 38.14], [-2.51, 5.54, 38.14], [4.58, 1.44, 36.23], [1.04, 1.44, 36.23], [6.38, 0.4, 34.48], [2.76, 0.46, 34.37], [-2.52, 5.54, 33.02], [-0.74, 2.46, 33.21], [4.67, 1.39, 31.93], [0.95, 1.51, 31.82], [6.42, 0.38, 30.06], [1.22, 3.38, 48.67], [2.75, 2.5, 46.86], [1.15, 5.47, 47.07], [-0.74, 4.51, 45.89], [2.82, 4.51, 45.59], [0.99, 3.52, 44.39], [4.64, 3.45, 44.5], [1.04, 5.54, 42.57], [2.81, 2.47, 42.57], [2.81, 4.51, 40.67], [-0.73, 4.51, 40.67], [4.58, 3.49, 39.4], [1.04, 3.49, 39.4], [1.03, 5.54, 38.14], [2.81, 2.47, 38.14], [-0.74, 4.51, 36.23], [2.81, 4.51, 36.23], [1.08, 3.47, 34.43], [4.52, 3.51, 34.36], [2.82, 2.46, 32.91], [1.03, 5.54, 33.21], [-0.72, 4.5, 32.05], [2.71, 4.56, 31.82], [0.62, 3.74, 30.07]], "relaxed_positions_A": [[-0.0, 4.09, 7.5], [5.34, 1.0, 7.34], [3.54, 4.13, 7.33], [1.74, 1.01, 7.33], [-3.54, 6.14, 8.71], [-1.83, 5.15, 10.16], [-0.0, 1.98, 10.16], [1.83, 5.14, 10.16], [3.54, 2.05, 10.23], [0.0, 0.0, 13.1], [1.82, 3.04, 13.14], [3.54, 0.05, 13.14], [5.27, 3.04, 13.14], [3.54, 2.05, 14.55], [5.27, 1.05, 15.96], [3.54, 4.04, 15.96], [1.82, 1.05, 15.96], [0.0, 4.09, 16.0], [3.54, 2.05, 18.89], [-1.73, 5.09, 18.93], [0.0, 2.1, 18.93], [1.73, 5.09, 18.93], [0.0, 4.09, 20.34], [1.73, 3.09, 21.75], [0.0, 6.09, 21.75], [-1.73, 3.09, 21.75], [0.0, 0.0, 21.78], [0.0, 4.09, 24.6], [5.38, 0.99, 24.64], [3.59, 4.08, 24.82], [1.8, 0.99, 24.82], [7.06, 0.02, 26.16], [-2.0, 5.25, 27.84], [-0.17, 2.16, 27.49], [1.59, 5.2, 27.49], [3.49, 2.08, 27.52], [6.53, 0.32, 48.71], [-2.56, 5.57, 46.9], [-0.63, 2.4, 47.11], [4.58, 1.44, 45.93], [1.04, 1.44, 45.63], [6.3, 0.45, 44.43], [2.87, 0.39, 44.53], [-0.74, 2.47, 42.61], [-2.51, 5.54, 42.61], [1.04, 1.45, 40.71], [4.58, 1.45, 40.71], [2.81, 0.42, 39.44], [6.35, 0.42, 39.44], [-0.74, 2.47, 38.17], [-2.51, 5.54, 38.17], [4.58, 1.45, 36.27], [1.03, 1.45, 36.27], [6.39, 0.4, 34.45], [2.75, 0.46, 34.33], [-2.51, 5.54, 33.01], [-0.74, 2.47, 33.22], [4.67, 1.39, 31.92], [0.94, 1.51, 31.81], [6.37, 0.41, 30.14], [1.22, 3.39, 48.71], [2.75, 2.5, 46.9], [1.15, 5.47, 47.11], [-0.74, 4.51, 45.93], [2.81, 4.51, 45.63], [0.99, 3.52, 44.43], [4.64, 3.45, 44.53], [1.03, 5.54, 42.61], [2.81, 2.47, 42.61], [2.81, 4.51, 40.71], [-0.74, 4.51, 40.71], [4.58, 3.49, 39.44], [1.04, 3.49, 39.44], [1.03, 5.54, 38.17], [2.81, 2.47, 38.17], [-0.74, 4.51, 36.27], [2.81, 4.51, 36.27], [1.09, 3.46, 34.41], [4.51, 3.52, 34.33], [2.82, 2.46, 32.93], [1.03, 5.54, 33.22], [-0.69, 4.49, 32.01], [2.7, 4.56, 31.81], [0.73, 3.67, 30.15]], "largest_force_eV_per_A": 0.019}, "notes_on_the_results": {"warnings": ["In the slab of KPrO₂, the elements' potentials have shifted from the bulk's by amounts that differ by 0.28 eV, and their mean places its edges.", "Alone, the slab of KPrO₂ has states deep in its gap, as a face that isn't fully reconstructed does. Its bare levels, the dipole and the work may therefore be far from a real surface's, and so may the line-up where the crystals hardly bond.", "In r²SCAN's narrower gaps the two crystals' bands overlap, so charge that passes between them may make the offsets too small."]}, "run_times": ["structure search with the learned potential PET-MAD and D3 (84 atoms): 214 s on 16 vCPUs (AMD EPYC).", "r²SCAN+rVV10 potentials and edges of a bulk crystal in our DFT code, 2 runs (4 to 9 atoms): 7 to 10 s each on 16 vCPUs (AMD EPYC).", "HSE06 band edges of a bulk crystal in our DFT code (9 atoms): 7 s on 16 vCPUs (AMD EPYC).", "HSE06 band edges of a bulk crystal in our DFT code (4 atoms): 38 s on 16 vCPUs (AMD EPYC).", "r²SCAN+rVV10 relaxation of a slab in our DFT code, 3 runs (36 to 84 atoms): 73 to 540 s each on 16 vCPUs (AMD EPYC, Intel Xeon).", "r²SCAN+rVV10 single point of a slab in our DFT code, 3 runs (36 to 84 atoms): 27 to 145 s each on 16 vCPUs (AMD EPYC, Intel Xeon)."]}